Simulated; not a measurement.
{"formula": "Ra3HgGe2O8", "space_group": "P-3m1", "property": "orbital make-up of the electronic states", "method": {"name": "r²SCAN, with Löwdin's projections of the states", "program": "our DFT code", "known_error": "In our tests on 61 crystals, our DFT code and VASP agreed within 0.05 eV on a centre and 1 point on a share nine times in ten, but another choice of orbitals often changes a share by 10 to 60% of itself, and typically moves a centre by 0.1 eV, or by 0.3 for an early metal's d and 0.7 for a metal's p."}, "notes": ["Our DFT code projects the states on free atoms' orbitals, made orthogonal by Löwdin's method, and our own script averages over energy, so counts and shares are approximate.", "A shell's centre is the mean energy of the middle 80% of its filled states, over all its element's atoms, and its marks are the means around their 10% and 90% points. Its count includes its share of the bonds, so a formally empty shell has one too.", "What a shell has below the lowest energy that is counted, as in the 2s bands of N, O and F, is left out, so its count can be short.", "Energies are from the valence-band top, and states are counted down to −12 eV, or −17 for Hg 5d and Ge 4s. A shell may have gaps between its marks, so its centre is a mean and needn't be a level. Weight in a distant band can pull a mark far out, and the centre too.", "The shares of the highest filled and the lowest empty state are means over any states that are degenerate with them. Those within 0.3 eV can differ, since a flatter band nearby can outweigh that state.", "The empty d shell of Ra is projected on for the shares, and not for the counts.", "The d shell of Ra is wide enough to take in part of the neighbours' states, so its weight in the filled states can be too high.", "These states are calculated without spin–orbit coupling, which would split Hg 5d.", "The remaining notes are on the crystal's structure and ground state.", "Nearly all the compounds of Ra from which the hull is built are copies of like elements' compounds, so a missing competing phase is likelier than usual.", "The gap in r²SCAN is typically 20 to 30% too narrow, by our tests."], "caution": "Some of these results are doubtful; see the notes after them.", "values": {"filled_shells": {"Hg 5d": {"electrons_per_atom": 9.9, "centre_eV": -4.88, "lower_mark_eV": -6.0, "upper_mark_eV": -2.1}, "Ge 4s": {"electrons_per_atom": 0.5, "centre_eV": -6.24, "lower_mark_eV": -7.8, "upper_mark_eV": -3.8}, "Ge 4p": {"electrons_per_atom": 1.0, "centre_eV": -3.19, "lower_mark_eV": -6.3, "upper_mark_eV": -1.7}, "O 2p": {"electrons_per_atom": 5.2, "centre_eV": -1.58, "lower_mark_eV": -5.0, "upper_mark_eV": -0.4}}, "shares_within_0.3_eV_of_the_valence_band_top_percent": {"O 2p": 88, "Hg 5d": 7, "Ra 6d": 2, "the rest": 3}, "shares_within_0.3_eV_of_the_conduction_band_bottom_percent": {"O 2p": 19, "Ge 4s": 8, "Ra 6d": 1, "the rest": 71}, "shares_of_the_highest_filled_state_percent": {"O 2p": 88, "Hg 5d": 8, "Ra 6d": 3, "the rest": 2}, "shares_of_the_lowest_empty_state_percent": {"O 2p": 16, "Ge 4s": 8, "the rest": 76}}, "structure": {"cell": {"a": 5.968, "c": 7.722}, "sites": [["Ra", "1a", 0, 0, 0], ["Ra", "2d", "1/3", "2/3", 0.3371], ["Hg", "1b", 0, 0, 0.5], ["Ge", "2d", "1/3", "2/3", 0.7853], ["O", "2d", "1/3", "2/3", 0.0081], ["O", "6i", 0.1745, 0.8255, 0.6979]], "relaxed_in": "r²SCAN", "starting_structure": "a guess, made by putting other elements into a known structure and scaling its cell"}, "ground_state": {"method": "r²SCAN", "program": "our DFT code", "energy_above_hull_meV_per_atom": 46, "magnetic_order": "none"}, "notes_on_the_results": {"notes": ["The rest of the states lies in shells that aren't named, such as most elements' outer s, or in no orbital, as between the atoms. At the conduction-band bottom it is so large that the named shells are a poor description. Most metals' empty p shells aren't projected on, so their neighbours' counts and shares take in part of that weight."]}, "run_times": {"this_property": ["Our DFT code, r²SCAN single point with density of states, 2 runs (14 atoms, 100 k-points, 847-point k-mesh for the density of states): 28 to 33 s each on 16 vCPUs (Intel Xeon).", "Of these, the runs added for the analysis of the shells (methods run: r²SCAN) used 7.5 vCPU-minutes.", "Of these, the runs added for the analysis of the band edges (methods run: r²SCAN) used 8.8 vCPU-minutes.", "A calculation may also rest on runs that weren't added for it."]}}